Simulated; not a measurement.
{"formula": "K3Hg2SbO6", "space_group": "C2/m", "property": "band gap", "method": {"name": "HSE06, without phonons or spin–orbit coupling, but for the values that name the coupling", "program": "dft", "known_error": "In our tests on 31 oxides and halides of Zn, Cd, Ga, In, Ge, Sn or Sb, HSE06's gap was nearly always narrower than the measured one, by 0.55 eV on average."}, "notes": ["HSE06's band edges were sought on its k-mesh, at points where the ground state's bands lie at or near their edges, and where its own levels pointed to a narrower gap. So a place that symmetry doesn't fix is usually taken from those bands, and is only rough.", "The change that spin–orbit coupling makes to the gap is from HSE06 made self-consistent with it.", "Coordinates of k are in the reciprocal axes of the conventional cell."], "structure": {"cell": {"a": 5.783, "b": 11.065, "c": 6.105, "beta": 102.52}, "sites": [["K", "2a", 0, 0, 0], ["K", "4g", 0, 0.3218, 0], ["Hg", "4h", 0, 0.1497, 0.5], ["Sb", "2d", 0, 0.5, 0.5], ["O", "4i", 0.3252, 0, 0.7378], ["O", "8j", 0.2248, 0.3665, 0.6691]], "relaxed_in": "r²SCAN", "starting_structure": "a guess, made by putting other elements into a known structure and scaling its cell"}, "values": {"band_gap_eV": 2.74, "gap_type": "indirect", "valence_top_at": "near k = (0, 0.5, 0.5)", "conduction_bottom_at": "Γ", "least_direct_gap_eV": 3.1, "least_direct_gap_at": "near k = (0, 0.13, 0)", "band_gap_with_spin_orbit_eV": 2.74, "least_direct_gap_with_spin_orbit_eV": 3.1}, "ground_state": {"method": "r²SCAN", "program": "dft", "energy_above_hull_meV_per_atom": 11, "band_gap_eV": 1.83, "band_gap_with_spin_orbit_eV": 1.83, "magnetic_order": "none"}, "run_times": {"this_property": ["HSE06 single point with band energies, 2 runs (12 atoms): 23 s (45 k-points, bands at 8 k-points) and 25 s (3×3×3 k-mesh, bands at 2 k-points) on 16 vCPUs (Intel Xeon).", "HSE06+SOC single point with band energies (12 atoms, 3×3×3 k-mesh, bands at 2 k-points): 70 s on 16 vCPUs (Intel Xeon).", "Together these used 31 vCPU-minutes."]}}